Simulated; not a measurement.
{"title": "Diffusion of Os through V₂AlC, as an interstitial", "series": ["Guests in V₂AlC, between the sites", "Os in conducting carbides, between the sites"], "method": "Plane-wave PAW DFT in our DFT code, in a neutral periodic cell of the ideal crystal, of fixed size, at 0 K, with no zero-point energy or spin–orbit coupling. The learned potential PET-OMat-S 1.0 proposed starting structures, and gives none of the values. r²SCAN relaxed them with quicker settings: a 2×2×2 k-mesh, a smearing of 0.2 eV, coarser grids, larger cores for a host's late metals, and plane waves that fade out around 390 eV. r²SCAN's energies are single points at those structures, on a 6×6×5 mesh (interpolated from a coarser one) with that cutoff at 570 eV and a search for lower electronic and magnetic states, and are extrapolated from a smearing of 0.1 eV to none. PBEsol, RPBE and optB86b-vdW gave single points on the coarse mesh, with spin only where r²SCAN has moments and with those structures stretched to each one's own lattice, and take r²SCAN's correction for the mesh.", "search": "The potential found 23 forms and tried 65 paths between them. r²SCAN then made 17 relaxations, screened the saddles that could matter by single points, and made 18 climbing-image elastic bands, from bent starts. No saddle's vibrations were calculated. The search lets the guest push out a host atom that stays near, but adds no other defect to the ideal crystal. This is diffusion through the perfect lattice, while in a real film grain boundaries are often much faster.", "definitions": "The migration barrier is the highest saddle of the lowest path found on which the guest can travel without end, over the defect's lowest form. The highest saddle over the guest's own element is the solution energy plus the barrier. The guest comes from hexagonal close-packed Os. The host's formation energy takes its carbon from diamond. A relaxation volume is by how much the defect would swell the crystal at a fixed shape (which the bulk modulus also assumes), and directions are on the conventional cell's three axes.", "known_errors": "Interstitials' barriers in compounds haven't been checked against measurements. In tests, a final mesh 1.6 times as dense moved 9 barriers by 0.01 eV on average (0.4% of their size, and 0.03 eV at most), and 21 vacancies' formation energies by 0.03 eV on average (1.4% of their size, and 0.13 eV at most). Cells of twice the size moved 14 barriers by 0.09 eV on average (3.0% of their size, and 0.39 eV at most), and 12 vacancies' formation energies by 0.07 eV on average (2.3% of their size, and 0.29 eV at most). VASP in our DFT code's place moved 7 barriers by 0.01 eV on average (0.3% of their size, and 0.02 eV at most), and 4 vacancies' formation energies by 0.01 eV on average (0.3% of their size, and 0.02 eV at most). The search can miss a lower path or form. Of 53 routes that a test searched again, twice as hard and with other potentials, 4 ended with a saddle or a resting form over 0.1 eV lower, and 2 with one that much higher, by up to 23% of the barrier. ", "host": {"name": "V₂AlC", "structure": "layered MAX phase", "space_group": "P6_3/mmc (194)", "r²SCAN lattice constants, Å": [2.886, 2.886, 13.119], "r²SCAN bulk modulus, GPa": 185, "supercell": "128 sites, at least 11.54 Å from their images", "formation energy, eV per atom": {"r²SCAN": -0.62, "PBEsol": -0.58, "RPBE": -0.56, "optB86b-vdW": -0.57}}, "values": {"migration barrier, eV": {"r²SCAN": 0.66, "PBEsol": 0.63, "RPBE": 0.57, "optB86b-vdW": 0.63}, "solution energy, eV": {"r²SCAN": 3.38, "PBEsol": 3.53, "RPBE": 3.21, "optB86b-vdW": 3.27}, "highest saddle over the guest's own element, eV": {"r²SCAN": 4.04, "PBEsol": 4.16, "RPBE": 3.78, "optB86b-vdW": 3.9}, "directions": "That barrier is for travel within the (0 0 1) plane or any equivalent.", "migration barrier in all three dimensions (an upper bound), eV": {"r²SCAN": 6.13, "PBEsol": 5.92, "RPBE": 5.73, "optB86b-vdW": 5.86}, "agreement": "r²SCAN, PBEsol, RPBE and optB86b-vdW put the migration barrier from 0.57 to 0.66 eV, a spread of 14% of r²SCAN's value."}, "rates": {"about": "Each is log₁₀ of a rate in s⁻¹, as ν exp(−E/kT) with that functional's energy. ν is 4.2 THz, the frequency in a sine-shaped well of the limiting hop's r²SCAN height, length and mass. That leaves out the entropy and the number of equivalent hops, which can add two or more decades, and an error of 0.1 eV is 0.75 decades at 400 °C.", "one interstitial's passages over the highest saddle": {"100 °C": {"r²SCAN": 3.7, "PBEsol": 4.2, "RPBE": 4.9, "optB86b-vdW": 4.1}, "400 °C": {"r²SCAN": 7.7, "PBEsol": 7.9, "RPBE": 8.3, "optB86b-vdW": 7.9}, "800 °C": {"r²SCAN": 9.5, "PBEsol": 9.7, "RPBE": 9.9, "optB86b-vdW": 9.7}}}, "the lowest form, in r²SCAN": {"form": "The guest lies off the sites, 0.92 Å from the nearest. Empty or shared site: Al (0.9 Å from the guest). An atom of Al lies off the sites, 2.26 Å from the guest.", "guest's nearest atoms' distances, Å": {"Al": [2.26, 2.34, 2.49, 2.62], "V": [2.48, 2.48, 2.78, 2.78]}, "guest's moment, μB": 0.0, "relaxation volume, Å³": 17.3, "atoms around the guest (x y z from it, Å)": "Al 1.57 -1.63 0.00; Al -1.35 1.91 0.00; V -1.18 0.00 2.18; V -1.18 0.00 -2.18; Al 1.83 1.68 0.00; Al -2.48 -0.85 0.00; V 1.75 -0.03 2.16; V 1.75 -0.03 -2.17; V 0.28 2.42 2.13; V 0.28 2.42 -2.13; V 0.29 -2.54 2.12; V 0.29 -2.54 -2.12; C 0.29 0.78 3.30; C 0.29 0.78 -3.30"}, "the highest saddle, in r²SCAN": {"on a hop in which": "an atom of Al moves 2.58 Å", "that atom's nearest atoms' distances, Å": {"Os": [2.21], "V": [2.42, 2.52], "Al": [2.46, 2.47]}, "guest's nearest atoms' distances, Å": {"Al": [2.21, 2.28, 2.28], "V": [2.56, 2.57, 2.76, 2.76, 2.77]}, "guest's moment, μB": 0.0, "relaxation volume, Å³": 19.6, "atoms around the guest (x y z from it, Å)": "Al -0.02 -2.19 -0.23; Al 1.82 1.36 -0.16; Al -1.83 1.35 -0.16; V 1.42 -0.61 2.03; V -1.45 -0.61 2.03; V -0.01 1.85 2.04; V 1.40 -0.65 -2.29; V -1.42 -0.65 -2.29; V -0.01 1.82 -2.28; Al 2.81 -1.45 -0.14; Al -2.84 -1.45 -0.14; C -0.01 0.19 3.19; C -0.01 0.18 -3.44"}, "path": {"about": "Energies here are r²SCAN's with the quicker settings, over form A, which is the lowest with the final ones. These hops can be repeated without end, and each round advances the guest by 2.5 Å along [2 1 0] on average.", "forms": {"A": {"energy, eV": 0.0, "form": "The guest lies off the sites, 0.92 Å from the nearest. Empty or shared site: Al (0.9 Å from the guest). An atom of Al lies off the sites, 2.26 Å from the guest."}}, "hops": [{"from": "A", "to": "A", "in which": "an atom of Al moves 2.58 Å", "top, eV": 0.65}, {"from": "A", "to": "A", "in which": "an atom of Al moves 1.22 Å, an atom of Al moves 1.22 Å and the guest moves 1.08 Å", "top, eV": 0.56}, {"from": "A", "to": "A", "in which": "the guest moves 1.24 Å", "top, eV": 0.42}]}, "run_times": ["r²SCAN relaxation of the perfect supercell, in our DFT code (128 atoms): 65 s on 16 vCPUs (AMD EPYC).", "r²SCAN single points at the full cutoff, on the fine mesh with a search for lower electronic states, and on the coarse mesh, in our DFT code, 7 runs (128 to 129 atoms): 53 to 98 s each on one H100.", "single points in PBEsol, RPBE, optB86b-vdW, in our DFT code, 2 runs (128 to 129 atoms): 13 to 43 s each on one H100.", "relaxations of a reference crystal or molecule in each functional, in our DFT code, 10 runs (1 to 8 atoms): 5 to 66 s each on 8 vCPUs (AMD EPYC, AMD EPYC 9755).", "a search for forms and paths with the learned potential PET-OMat-S 1.0, which only proposes structures (129 atoms): 1,551 s on 8 vCPUs (Intel Xeon).", "a stretch of the search for the lowest path, which is many r²SCAN relaxations and elastic bands, in our DFT code (129 atoms): 885 s on one H100."]}